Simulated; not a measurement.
{"subject": "Segregation of W to the Σ11 (113)[1-10] symmetric tilt boundary of Rh (fcc)", "series": ["Guests at the Σ11 (113)[1-10] symmetric tilt boundary of Rh (fcc), in which the guest changes", "W at the grain boundaries of Rh (fcc), in which the boundary changes", "W at the Σ11 (113)[1-10] symmetric tilt boundary of fcc metals, in which the host changes"], "method": "Plane-wave PAW r²SCAN, at a cutoff of 450 eV, with no spin–orbit coupling, zero-point energy or entropy. The periodic cell has 168 sites and one guest for every 0.84 nm² of the boundary, 8.9 Å from its images. Its size is fixed, and its second boundary, whose atoms are held, is 13.9 Å away. The learned potential PET-MAD proposed forms at the boundary from 19 starts. r²SCAN relaxed 4 of those forms, mostly the likeliest to be lowest. The perfect crystal, in a cell of 108 sites, was searched likewise. The starts had the guest both on sites and in holes, and an atom that it replaces goes to the perfect crystal. A guest beside a vacancy wasn't tried, and a large one may lie lower there. Relaxations ran to 0.015 eV/Å, looser than the program's default, on 5 k-points with a Gaussian smearing of 0.25 eV. Each energy is a single point on 24 k-points, at a smearing of 0.15 eV, with a search for lower electronic states, extrapolated to no smearing. In those the program solves a few k-points and interpolates to the rest, which isn't its default, and the search's trials take a coarser mesh. The other cells' meshes are about as dense. The other methods are such single points on r²SCAN's lowest structures, scaled to their own volume of Rh: PBEsol (360 eV, lengths × 0.9943) and RPBE (360 eV, lengths × 1.0142). Neighbours are an element's atoms up to 1.25 times as far as its nearest. A segregation energy is a form's energy less that of the guest's lowest form in the perfect crystal, so a negative one means that the boundary binds it. Whether the guest would dissolve or precipitate isn't tested.", "known_errors": "In our tests on 14 cases in metals, twice the area moved the lowest segregation energy by 0.04 eV on average (6% of the mean size, and at most 0.20 eV), and the change in the work of separation by 0.05 eV on average (5% of the mean size, and at most 0.39 eV). Harder searches on other potentials found a form over 0.05 eV lower, in the bulk or at the boundary, in none of 40 random cases, and on the faces in 1 of 40.", "lab_check": "This sort missed its lab check, of segregation energies in metals. Differences between guests' enthalpies in one metal were off by 0.43 eV, or 139% of their measured size. The median of three of our higher-energy boundaries stood for a polycrystal. Ours is the lowest site's energy at 0 K, while a measurement is made hot, and averages over many sites.", "clean_boundary": {"method": "r²SCAN", "crystal": "fcc", "sigma": 11, "disorientation_deg": 50.48, "energy_J_m2": 0.515, "excess_volume_A": 0.12, "work_of_separation_J_m2": 4.86, "roomiest_hole_radius_A": 2.05, "roomiest_hole_radius_in_the_bulk_A": 1.9, "repeat_in_coincidence_cells": 1, "found_by": "A search of 3,020 trials on interatomic potentials, ranked by the learned PET-MAD, varied the grains' slide, the boundary's number of atoms and its repeat, at the crystal's composition. r²SCAN relaxed the lowest candidates, and this is the lowest of those that ended soundly, or the simplest that ties with it."}, "in_the_perfect_crystal": [{"form": "in place of Rh", "r²SCAN": {"site_without_the_guest": {"neighbours": "12 Rh at a mean 2.69 Å", "Voronoi_volume_A3": 13.7}, "guest_to_neighbours_A": {"Rh": [2.67, 2.67, 2.67, 2.67, 2.67, 2.67, 2.67, 2.67, 2.67, 2.67, 2.67, 2.67]}, "guest_Voronoi_volume_A3": 13.5, "largest_move_of_the_host_A": 0.03, "guest_Bader_charge_e": 1.19}}], "at_the_boundary": [{"form": "in place of Rh, 2.3 Å from the plane", "such_places_per_nm2": 16.7, "r²SCAN": {"site_without_the_guest": {"neighbours": "12 Rh at a mean 2.69 Å", "Voronoi_volume_A3": 13.8}, "guest_to_neighbours_A": {"Rh": [2.62, 2.62, 2.62, 2.67, 2.67, 2.68, 2.68, 2.7, 2.7, 2.71, 2.71, 2.71]}, "guest_Voronoi_volume_A3": 13.5, "largest_move_of_the_host_A": 0.04, "guest_Bader_charge_e": 1.18, "segregation_energy_eV": -0.01}}, {"form": "in place of Rh, 1.3 Å from the plane", "such_places_per_nm2": 16.7, "r²SCAN": {"site_without_the_guest": {"neighbours": "11 Rh at a mean 2.67 Å", "Voronoi_volume_A3": 14.1}, "guest_to_neighbours_A": {"Rh": [2.49, 2.63, 2.63, 2.63, 2.63, 2.63, 2.67, 2.67, 2.73, 2.74, 2.74]}, "guest_Voronoi_volume_A3": 13.8, "largest_move_of_the_host_A": 0.05, "guest_Bader_charge_e": 1.19, "segregation_energy_eV": 0.01}}, {"form": "in place of Rh, 3.5 Å from the plane (the tightest site)", "such_places_per_nm2": 16.7, "r²SCAN": {"site_without_the_guest": {"neighbours": "12 Rh at a mean 2.68 Å", "Voronoi_volume_A3": 13.6}, "guest_to_neighbours_A": {"Rh": [2.64, 2.64, 2.67, 2.67, 2.67, 2.67, 2.67, 2.67, 2.67, 2.68, 2.68, 2.68]}, "guest_Voronoi_volume_A3": 13.4, "largest_move_of_the_host_A": 0.04, "guest_Bader_charge_e": 1.18, "segregation_energy_eV": 0.03}}, {"form": "in place of Rh, on the plane (the roomiest site)", "such_places_per_nm2": 8.35, "r²SCAN": {"site_without_the_guest": {"neighbours": "12 Rh at a mean 2.73 Å", "Voronoi_volume_A3": 14.5}, "guest_to_neighbours_A": {"Rh": [2.66, 2.67, 2.69, 2.7, 2.7, 2.7, 2.72, 2.72, 2.73, 2.73, 2.73, 2.73]}, "guest_Voronoi_volume_A3": 14.2, "largest_move_of_the_host_A": 0.03, "guest_Bader_charge_e": 1.16, "segregation_energy_eV": 0.13}}], "lowest_form": {"segregation_energy_eV": {"r²SCAN": -0.01, "PBEsol": -0.01, "RPBE": -0.01}, "agreement": "In r²SCAN, PBEsol and RPBE the value is within 0.05 eV of zero."}, "cohesion": {"method": "The cell is parted at the weakest cut that was found for the clean boundary (others may be as weak) by 13 Å of vacuum, with a dipole correction, and relaxed. The change in the work of separation is the guest's energy on the faces less that in its lowest form at the boundary (Rice and Wang's measure), so a positive one strengthens it and a negative one embrittles it. This is ideal brittle parting, with no plasticity, and it matters only as far as the guest gathers there. r²SCAN relaxed 2 of the potential's forms on the faces.", "lab_check": "This sort passed its lab check, of the sign of a guest's effect on cohesion in metals. Most of those measurements are loose, and the size of the change is unchecked.", "with_the_guest_in_its_lowest_form_on_or_just_under_either_face": {"form": "in place of Rh, 2.1 Å beneath the outermost plane of a face", "r²SCAN": {"site_without_the_guest": {"neighbours": "12 Rh at a mean 2.67 Å", "Voronoi_volume_A3": 13.5}, "guest_to_neighbours_A": {"Rh": [2.55, 2.55, 2.66, 2.66, 2.66, 2.66, 2.67, 2.68, 2.68, 2.7, 2.72, 2.72]}, "guest_Voronoi_volume_A3": 13.3, "largest_move_of_the_host_A": 0.05, "guest_Bader_charge_e": 1.22, "change_in_work_function_eV": -0.05, "segregation_energy_eV": -0.08}, "change_in_work_of_separation_eV_per_guest": {"r²SCAN": -0.07, "PBEsol": -0.07, "RPBE": -0.08}, "at_this_coverage": {"r²SCAN": {"J_m2": -0.01, "percent_of_the_clean_work": -0.3}}, "agreement": "The methods agree on the sign. In r²SCAN, PBEsol and RPBE it lowers the work of separation of the boundary. They span 0.01 eV, or 12% of the largest."}, "with_the_guest_left_where_that_cut_finds_it": "the same form"}, "structure": {"about": "The lowest form at the boundary, relaxed in r²SCAN, in Å, from the guest outwards. The boundary is normal to z.", "cell": [[9.406, 4.457, 0.0], [0.0, 8.913, 0.0], [0.0, 0.0, 27.75]], "atoms": "W 0.00 0.00 0.00; Rh 0.00 2.41 1.03; Rh 1.34 -2.01 1.03; Rh -1.34 -2.00 1.03; Rh -2.67 0.00 -0.03; Rh 2.67 0.00 -0.03; Rh 1.33 0.41 2.29; Rh -1.34 0.41 2.29; Rh 1.34 2.01 -1.21; Rh -1.34 2.01 -1.21; Rh 0.00 -2.42 -1.20; Rh -1.33 -0.40 -2.33; Rh 1.33 -0.40 -2.33; Rh 2.69 2.44 1.04; Rh -2.69 2.44 1.04; Rh -2.69 -2.43 -1.21; Rh 2.69 -2.43 -1.21; Rh 0.00 1.62 -3.50; Rh 1.35 -2.02 3.57; Rh -1.35 -2.02 3.57; Rh 0.00 2.44 3.57; Rh 0.00 0.00 4.62; Rh 4.03 -2.02 1.03; Rh -4.03 -2.02 1.03; Rh 0.00 -4.02 2.31; Rh 1.33 4.45 -0.02; Rh -1.33 -4.46 -0.02; Rh 4.03 0.41 2.30; Rh -4.03 0.41 2.30; Rh 4.03 2.02 -1.20; Rh -4.03 2.02 -1.21; Rh 0.00 4.04 -2.36; Rh -4.03 -0.40 -2.34; Rh 4.03 -0.40 -2.34; Rh -1.34 -2.83 -3.49; Rh 1.34 -2.83 -3.49; Rh -2.69 1.62 -3.49; Rh 2.69 1.62 -3.49; Rh 0.00 -0.81 -4.63; Rh 2.69 2.43 3.57; Rh -2.69 2.43 3.57; Rh -2.69 -0.01 4.64; Rh 2.70 -0.01 4.64; Rh -2.70 -4.08 2.31; Rh 2.69 4.07 -2.35; Rh 2.70 -0.81 -4.66; Rh -2.70 -0.81 -4.66; Rh 4.03 -2.02 3.56; Rh -4.03 -2.02 3.56; Rh -4.00 -4.45 -0.02; Rh 4.00 4.46 -0.02; Rh 2.70 4.83 2.31; Rh -2.69 -4.84 -2.35; Rh -4.03 -2.83 -3.49; Rh -1.35 3.65 -4.64; Rh 1.35 3.65 -4.64; Rh 1.34 1.21 -5.78; Rh -1.35 1.21 -5.78; Rh 1.34 2.02 5.81; Rh -1.34 2.02 5.81; Rh 0.00 -2.44 5.81; Rh 1.34 4.46 4.62; Rh -1.34 -4.46 4.62; Rh 0.00 -3.24 -5.78; Rh -2.69 -2.44 5.81; Rh 2.69 -2.44 5.81; Rh -1.34 -0.41 6.95; Rh 1.34 -0.41 6.95; Rh 4.03 3.64 -4.64; Rh 4.03 1.22 -5.79; Rh -2.69 -3.24 -5.79; Rh -4.03 1.22 -5.79; Rh 1.34 -1.22 -6.93; Rh -1.34 -1.22 -6.93; Rh -4.03 2.02 5.81; Rh 4.03 2.02 5.81; Rh 4.03 4.46 4.63; Rh -4.03 -4.46 4.63; Rh 0.00 3.24 -6.93; Rh 0.00 4.05 6.95; Rh -4.03 -0.41 6.95; Rh 4.03 -0.41 6.95; Rh 4.03 6.08 -3.49; Rh -4.03 -5.27 -4.64; Rh 2.69 3.24 -6.93; Rh 0.00 0.82 -8.07; Rh -4.03 -1.22 -6.93; Rh 4.03 -1.22 -6.93; Rh 0.00 1.62 8.09; Rh 2.69 4.05 6.95; Rh 2.69 5.67 -5.79; Rh -2.69 0.82 -8.07; Rh 2.69 0.82 -8.07; Rh -2.69 1.62 8.09; Rh -1.34 -2.84 8.09; Rh 1.34 -2.84 8.09; Rh 2.69 1.62 8.09; Rh -2.69 -4.86 6.95; Rh -1.34 -3.64 -8.07; Rh 1.34 -3.64 -8.07; Rh 0.00 -0.81 9.24; Rh -2.69 -5.67 -6.93; Rh 0.00 -1.62 -9.25; Rh -4.03 -2.84 8.09; Rh -2.69 -0.81 9.24; Rh 2.69 -0.81 9.24; Rh -4.03 -3.64 -8.07; Rh 1.34 2.84 -9.25; Rh -1.34 2.84 -9.25; Rh 2.69 -1.62 -9.25; Rh -2.69 -1.62 -9.25; Rh -1.34 3.64 9.24; Rh 1.34 3.64 9.24; Rh -1.34 0.40 -10.31; Rh 1.34 0.40 -10.31; Rh 4.03 5.27 -8.07; Rh 4.03 2.84 -9.25; Rh 1.34 1.21 10.38; Rh -1.34 1.21 10.38; Rh 4.03 3.64 9.24; Rh 0.00 -3.24 10.38; Rh 4.03 6.08 8.09; Rh -4.03 0.40 -10.31; Rh 4.03 0.40 -10.31; Rh 0.00 -4.06 -10.31; Rh 4.03 1.21 10.38; Rh -4.03 1.21 10.38; Rh -2.69 -3.25 10.38; Rh -4.03 -5.27 9.24; Rh -2.69 -4.06 -10.31; Rh 1.34 -1.22 11.53; Rh -1.34 -1.22 11.53; Rh 2.69 4.86 -10.31; Rh -4.03 -6.07 -9.25; Rh 0.00 2.43 -11.58; Rh -1.34 -2.03 -11.58; Rh 1.34 -2.03 -11.58; Rh 0.00 3.24 11.53; Rh -2.69 2.43 -11.58; Rh 2.69 2.43 -11.58; Rh 2.69 5.67 10.38; Rh 4.03 -1.22 11.53; Rh 2.69 3.24 11.53; Rh -4.03 -1.22 11.53; Rh -4.03 -2.03 -11.58; Rh 4.03 -2.03 -11.58; Rh 0.00 0.82 12.67; Rh -1.34 0.40 -12.84; Rh 1.34 0.40 -12.84; Rh -2.69 0.82 12.67; Rh 2.69 0.82 12.67; Rh -2.69 -5.67 11.53; Rh 1.34 -3.64 12.67; Rh -1.34 -3.64 12.67; Rh -4.03 0.40 -12.84; Rh 4.03 0.40 -12.84; Rh 0.00 -4.06 -12.84; Rh -2.69 -4.06 -12.84; Rh -4.03 -3.64 12.67; Rh 0.00 -1.62 13.85; Rh 2.69 4.86 -12.84; Rh 2.69 -1.62 13.85; Rh 1.34 2.84 13.85; Rh -2.69 -1.62 13.85; Rh -1.34 2.84 13.85; Rh 4.03 5.27 12.67; Rh 4.03 2.84 13.85; Rh -4.03 -6.08 13.85"}, "run_times": ["relaxations with the learned potential PET-MAD, which propose the guest's sites, 3 runs (108 to 168 atoms): 104 to 349 s each on 16 vCPUs (AMD EPYC, Intel Xeon).", "r²SCAN relaxation, 4 runs (108 to 109 atoms): 100 to 216 s each on 8 vCPUs (AMD EPYC).", "r²SCAN single point, with a search for lower electronic states, in the DFT code, 5 runs (108 to 168 atoms): 33 to 257 s each on one H200.", "PBEsol stresses of the perfect crystal, for its lattice, in the DFT code (1 atoms): 6 s on 16 vCPUs (AMD EPYC).", "PBEsol single point, with a search for lower electronic states, in the DFT code, 2 runs (108 atoms): 133 to 144 s each on 8 vCPUs (AMD EPYC).", "RPBE stresses of the perfect crystal, for its lattice, in the DFT code (1 atoms): 5 s on 16 vCPUs (AMD EPYC).", "RPBE single point, with a search for lower electronic states, in the DFT code, 2 runs (108 atoms): 238 to 247 s each on 8 vCPUs (AMD EPYC).", "r²SCAN relaxation, 6 runs (168 atoms): 13 to 20 s each on one H200.", "r²SCAN relaxation, 4 runs (168 atoms): 316 to 849 s each on 16 vCPUs (AMD EPYC).", "r²SCAN single point, with a search for lower electronic states, in the DFT code, 4 runs (168 atoms): 72 to 78 s each on one H100.", "PBEsol single point, with a search for lower electronic states, in the DFT code, 2 runs (168 atoms): 33 to 37 s each on one H200.", "PBEsol single point, with a search for lower electronic states, in the DFT code, 2 runs (168 atoms): 33 to 40 s each on one H100.", "RPBE single point, with a search for lower electronic states, in the DFT code, 2 runs (168 atoms): 36 to 42 s each on one H200.", "RPBE single point, with a search for lower electronic states, in the DFT code, 2 runs (168 atoms): 42 to 52 s each on one H100."]}